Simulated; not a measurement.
{"property": "energy of slip along a plane", "host": "BeO", "host_structure": "wurtzite", "slip": "slip by 1/3[1 -1 0 0] on (0 0 0 1), in the glide set", "condition": "+3% of normal strain", "series": ["The slip by 1/3[1 -1 0 0] on (0 0 0 1), in the glide set in wurtzite BeO, by normal strain"], "definition": "It's the generalised stacking-fault energy: the excess over the perfect crystal, for each unit of area, as the crystal above a plane slips on that below. Its highest value is the unstable fault energy, and isn't a dislocation's Peierls barrier. On the straight path the atoms and the cell relax only along the normal. No atom relaxes along the vector, and the plane keeps its smallest cell, so a lower route may exist. Where the plane has unlike gaps between its layers of atoms, the curve is for one of them, which the structure shows. The strain lies along the normal, with the plane's lattice held. Every functional's energy is at r²SCAN's constant normal stress, and counts the work done against that, which is most of the strain's effect, so their agreement on it says little.", "method": "r²SCAN, with plane waves and PAW, in a leaning periodic cell of 20 atoms with no vacuum, and one slip plane in its 23 Å. The learned potential PET-MAD mapped 77 shifts, up to 0.5 Å to either side of the straight path, in the unstrained neutral crystal. It found no route over 4% lower, and r²SCAN's top fell by under 2% when it was shaken and freed sideways. The plane waves faded out smoothly about a cutoff of 540 eV, with Gaussian smearing of 0.05 eV, and energies are taken to zero width. It was relaxed on 10×10×1 k-points, and its energy is on 17×17×1. The DFT code's search for lower electronic states ran on each final structure, and included magnetic ones. HSE06, PBEsol and LDA repeated the highest points and the end as single points on r²SCAN's structures, at 510, 510 and 510 eV. The structures were scaled by 1.000 for PBEsol and 0.990 for LDA, which brings the pure host to that functional's own volume. HSE06 took the coarser mesh, and its energies add r²SCAN's change from that to the finer one. There is no spin–orbit coupling, and no vibration or temperature. Neighbours are listed out to 2.00 Å, or to 1.22 times the nearest one's distance if that is more.", "known_errors": "The energy of slip hasn't been checked against measurements. Cells half as long again moved six curves' tops by 0.3% on average. A search on a wider grid, with about four times the points, found no lower unbroken path for any of 20 curves drawn at random. The effect of strain or of carriers hasn't been checked against measurements.", "geometry_r2SCAN": {"vector_in_the_printed_cells_ang": [0.0, 1.554, 0.0], "its_length_ang": 1.554, "gap_between_the_atomic_planes_ang": 0.557}, "straight_path": {"highest_energy_mJ_per_m2": {"r2SCAN": 1608, "HSE06": 1593, "PBEsol": 1577, "LDA": 1714}, "agreement": "The methods agree on the sign. They span 137, or 8% of their mean size.", "its_share_of_the_vector": 0.5, "steepest_slope_r2SCAN_GPa": 32.83, "curve_r2SCAN": {"share_of_the_vector": [0.1, 0.2, 0.3, 0.4, 0.5, 0.6, 0.7, 0.8, 0.9, 1.0], "energy_mJ_per_m2": [240, 724, 1187, 1496, 1608, 1513, 1221, 772, 298, 62.9], "restoring_stress_GPa": [26.91, 32.6, 25.64, 13.75, 0.57, -12.65, -24.65, -31.71, -26.38, 0.0], "expansion_along_the_normal_ang": [0.02, 0.03, 0.05, 0.07, 0.08, 0.07, 0.06, 0.04, 0.01, 0.0], "gap_on_the_mesh_eV": [7.99, 7.39, 6.89, 6.59, 6.48, 6.56, 6.84, 7.32, 7.93, 8.26], "shortest_distance_across_the_plane_ang": ["O–Be 1.59", "O–Be 1.55", "O–Be 1.53", "O–Be 1.51", "O–Be 1.51", "O–Be 1.52", "O–Be 1.53", "O–Be 1.55", "O–Be 1.59", "O–Be 1.65"]}, "at_the_highest_point_r2SCAN": {"on_the_coarser_mesh_mJ_per_m2": 1608, "nearest_inequivalent_atoms": [{"element": "O", "height_ang": -2.58, "neighbours_ang": "3 Be at 1.654, 1 Be at 1.678", "bader_charge_e": -1.76}, {"element": "Be", "height_ang": -2.02, "neighbours_ang": "3 O at 1.654, 1 O at 1.672", "bader_charge_e": 1.76}, {"element": "O", "height_ang": -0.34, "neighbours_ang": "2 Be at 1.511, 1 Be at 1.672", "bader_charge_e": -1.75}, {"element": "Be", "height_ang": 0.34, "neighbours_ang": "2 O at 1.511, 1 O at 1.666", "bader_charge_e": 1.76}, {"element": "O", "height_ang": 2.01, "neighbours_ang": "3 Be at 1.655, 1 Be at 1.666", "bader_charge_e": -1.76}, {"element": "Be", "height_ang": 2.58, "neighbours_ang": "3 O at 1.655, 1 O at 1.678", "bader_charge_e": 1.76}], "cell_ang": [[2.691, 0.0, 0.0], [1.345, 2.33, 0.0], [0.0, 0.777, 22.584]], "atoms_ang": ["Be 1.345 0.777 0.289", "O 1.345 0.777 1.967", "Be 2.691 1.554 2.538", "O 2.691 1.554 4.216", "Be 1.345 0.777 4.787", "O 1.345 0.777 6.465", "Be 2.691 1.554 7.033", "O 2.691 1.554 8.704", "Be 1.345 1.554 9.392", "O 1.345 1.554 11.058", "Be 2.691 2.330 11.628", "O 2.691 2.330 13.306", "Be 1.345 1.554 13.877", "O 1.345 1.554 15.555", "Be 2.691 2.330 16.126", "O 2.691 2.330 17.804", "Be 1.345 1.554 18.375", "O 1.345 1.554 20.053", "Be 2.691 2.330 20.624", "O 2.691 2.330 22.302"]}}, "energy_at_the_straight_path's_end_mJ_per_m2": {"r2SCAN": 62.9, "HSE06": 72.0, "PBEsol": 58.3, "LDA": 55.4}, "perfect_crystal_r2SCAN": {"space_group": "P6_3mc (186)", "unstrained_cell_to_which_the_indices_refer": {"a_ang": 2.691, "b_ang": 2.691, "c_ang": 4.371, "alpha": 90.0, "beta": 90.0, "gamma": 120.0}, "bulk_modulus_at_fixed_shape_and_sites_GPa": 225, "unstrained_gap_eV": 8.56, "stress_xx_yy_zz_GPa_tension_positive": [2.2, 2.2, 14.0], "atoms": [{"element": "Be", "neighbours_ang": "3 O at 1.650, 1 O at 1.694", "bader_charge_e": 1.76}, {"element": "O", "neighbours_ang": "3 Be at 1.650, 1 Be at 1.694", "bader_charge_e": -1.76}]}, "run_times": ["r²SCAN relaxation of the perfect crystal, in the DFT code (4 atoms): 10 s on 8 vCPUs (AMD EPYC).", "a search of paths of slip on the learned potential PET-MAD (12 atoms): 31 s on 16 vCPUs (AMD EPYC).", "r²SCAN single points of the perfect crystal, in the DFT code (20 atoms): 44 s on 8 vCPUs (Intel Xeon).", "r²SCAN relaxations and single points along a slip, in the DFT code, 2 runs (20 atoms): 73 to 388 s each on 16 vCPUs (AMD EPYC 9755, Intel Xeon 6975P-C).", "HSE06 single points on r²SCAN's structures, in the DFT code (20 atoms): 168 s on 16 vCPUs (Intel Xeon 6975P-C).", "PBEsol search for the perfect crystal's volume, in the DFT code (4 atoms): 4 s on 8 vCPUs (AMD EPYC).", "PBEsol single points on r²SCAN's structures, in the DFT code (20 atoms): 32 s on 16 vCPUs (AMD EPYC 9755).", "LDA search for the perfect crystal's volume, in the DFT code (4 atoms): 4 s on 8 vCPUs (AMD EPYC).", "LDA single points on r²SCAN's structures, in the DFT code (20 atoms): 28 s on 16 vCPUs (AMD EPYC 9755)."]}